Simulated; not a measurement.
{"material": "Cmcm SnSe(010) on Pnma YF₃(010)", "family": "junctions of semiconductors and insulators", "design": {"substrate": "YF3", "film": "SnSe Cmcm", "fit": 1}, "method": "One abrupt interface between two stoichiometric slabs in vacuum, at 0 K, with the film strained to the substrate. Indices are on the axes of each space group's standard setting. Each crystal was relaxed beforehand in r²SCAN+rVV10 in VASP. The learned potential PET-MAD ranked its faces and endings, and with D3 chose the arrangement, and but for magnetic metals and some other magnets set the film's thinning and inner displacements and each slab's far face, which DFT holds as they are. r²SCAN+rVV10 in our DFT code (PAW, 480 eV, dipole correction) relaxed up to 6 Å on each side of the interface, and the same atoms of each slab alone, for up to three pairs of endings. The values are those of the pair with the highest work of separation less the cost of its two cuts, which is the potential's less what the bare slabs gain in DFT. Band edges are those of the unstrained bulk crystals in HSE06, plus any spin–orbit shift from r²SCAN in VASP, lined up by the atoms' potentials in each slab's middle, and followed to the interface along any field there.", "check_against_measurements": {"summary": "The valence offsets were compared with published measurements on 103 pairs, whatever face was measured, and the conduction offsets on 40, many of them derived from measured gaps. They were 0.91 and 0.93 eV off (root mean square). Half of the valence offsets were within 0.38 eV, but 19 missed by over 1 eV, and the worst by 3.9 eV. Sorted afterwards, those with a face that is said to be made neutral by a partly filled plane, or with a warning of a field, did no better than predicting no change, and those with a gap of over 6 eV were about 1.2 eV off. The work and the dipole are unchecked. About a fifth of the library was added after this comparison: most of its magnets, ordered alloys and semimetals, every crystal of over 24 atoms, and those with Pr, Nd or a noble gas.", "properties": {"valence offset": {"bar": "missed, with a mean error in a change of 0.92 eV, against a bar of 0.35 and 1.76 for predicting no change", "least_change_taken_as_resolved": "0.95 eV"}, "conduction offset": {"bar": "missed, with a mean error in a change of 0.70 eV, against a bar of 0.35 and 1.42 for predicting no change", "least_change_taken_as_resolved": "0.95 eV"}}}, "known_limit": "Our DFT code often warns that a k-mesh, which is shifted off Γ, lacks the crystal's symmetry. For 107 bulk crystals with that warning, the HSE06 gaps were within 0.1 eV of VASP's. Its effect on the slabs is untested.", "warnings": ["Nothing tests how far the two crystals would react in time, or whether this interface could be grown. Other faces, endings or oxygen contents can give very different values."], "substrate": {"formula": "YF3", "space_group": "Pnma", "lattice_lengths_A": [6.37, 6.835, 4.34], "face": "(010)", "cells_in_the_ending": 1, "outer_planes_before_relaxing": "F₂, Y₂F₂ at 1.3 Å, F₂ at 2.6 Å", "on_the_relaxed_bare_face": "each element's outermost atom lies at a depth of 0.0 Å for F and 1.3 Å for Y", "hse06_gap_eV": 10.31, "r2scan_rvv10_gap_without_spin_orbit_coupling_eV": 8.72, "spin_orbit_coupling_included": true, "bare_ionisation_energy_eV": 10.79, "bare_electron_affinity_eV": 0.48}, "film": {"formula": "SnSe", "space_group": "Cmcm", "lattice_lengths_A": [4.255, 11.738, 4.228], "face": "(010)", "cells_in_the_ending": 1, "outer_planes_before_relaxing": "SnSe, SnSe at 2.8 Å", "on_the_relaxed_bare_face": "each element's outermost atom lies at a depth of 0.0 Å for Sn and 0.2 Å for Se", "note": "The lattice lengths are the unstrained crystal's, and the bare levels the strained film's.", "hse06_gap_eV": 0.49, "r2scan_rvv10_gap_without_spin_orbit_coupling_eV": 0.32, "spin_orbit_coupling_included": true, "bare_ionisation_energy_eV": 4.48, "bare_electron_affinity_eV": 3.99}, "fit": "3 cells of SnSe(010) on 2 of YF₃(010), with [100] along [001], in 55.3 Å² and 144 atoms; the film is strained by +2.0% and +0.4% in the plane and −0.3% along its normal", "values": {"valence_offset_eV": 6.3, "conduction_offset_eV": -3.52, "work_of_separation_J_per_m2": 0.26, "shortest_distance_across_A": 2.96, "interface_dipole_eV": -0.01, "alignment": "straddling (type I), with the lower conduction edge in SnSe and the higher valence edge in SnSe"}, "standard_errors": {}, "definitions": {"valence_offset_eV": "The film's valence edge less the substrate's.", "conduction_offset_eV": "The film's conduction edge less the substrate's.", "work_of_separation_J_per_m2": "The energy to part the interface into two relaxed slabs, with the film still strained.", "shortest_distance_across_A": "The shortest distance between an atom of the substrate and one of the film.", "interface_dipole_eV": "How far joining raises the film's levels against the substrate's, from where a common vacuum level puts them."}, "search": ["the learned potential PET-MAD, with D3's dispersion, relaxed 32 placings, and has a work of separation of 0.29 J/m² for this one", "YF₃ ends, before relaxing and in one cell of its face, in F₂, Y₂F₂ at 1.3 Å, F₂ at 2.6 Å", "SnSe ends, before relaxing and in one cell of its face, in SnSe, SnSe at 2.8 Å"], "other_endings": [], "bonding": "shortest distance across 2.96 Å (Sn–F, the film's atom first); contacts within 1.17 times their covalent radii and 0.7 Å of both atoms' shortest: none", "structure": {"cell_A": [[4.34, 0.0, 0.0], [0.0, 12.739, 0.0], [0.0, 0.0, 56.0]], "symbols": "F F Y Y F F F F F F Y Y F F F F F F Y Y F F F F F F Y Y F F F F F F Y Y F F F F F F Y Y F F F F F F Y Y F F F F F F Y Y F F F F F F Y Y F F F F F F Y Y F F F F F F Y Y F F F F F F Y Y F F F F Sn Se Se Sn Sn Se Se Sn Sn Se Se Sn Sn Se Se Sn Sn Se Se Sn Sn Se Se Sn Sn Se Se Sn Sn Se Se Sn Sn Se Se Sn Sn Se Se Sn Sn Se Se Sn Sn Se Se Sn", "substrate_atoms": 96, "positions_from_the_learned_potential_A": [[2.77, 4.19, 6.5], [3.74, 1.01, 6.5], [4.0, 5.56, 7.77], [2.51, 2.38, 7.77], [0.45, 3.32, 7.73], [1.73, 0.13, 7.73], [3.79, 1.05, 9.09], [2.72, 4.24, 9.09], [0.52, 5.33, 9.92], [1.65, 2.14, 9.92], [0.27, 0.84, 11.21], [1.89, 4.02, 11.21], [3.97, 3.05, 11.22], [2.54, 6.23, 11.22], [1.66, 2.13, 12.5], [0.51, 5.31, 12.5], [2.68, 4.24, 13.36], [3.83, 1.06, 13.36], [4.07, 5.54, 14.64], [2.44, 2.35, 14.64], [0.37, 3.32, 14.64], [1.8, 0.13, 14.64], [3.83, 1.06, 15.92], [2.68, 4.24, 15.92], [0.51, 5.31, 16.78], [1.66, 2.13, 16.78], [0.27, 0.83, 18.06], [1.9, 4.02, 18.06], [3.97, 3.05, 18.06], [2.54, 6.24, 18.06], [1.66, 2.13, 19.34], [0.51, 5.31, 19.34], [2.68, 4.24, 20.2], [3.83, 1.06, 20.2], [4.07, 5.53, 21.46], [2.44, 2.34, 21.46], [0.37, 3.32, 21.49], [1.8, 0.13, 21.49], [3.83, 1.04, 22.78], [2.7, 4.23, 22.78], [0.55, 5.32, 23.61], [1.64, 2.12, 23.61], [0.33, 0.82, 24.9], [1.85, 3.99, 24.9], [3.92, 3.05, 24.97], [2.61, 6.25, 24.99], [1.61, 2.16, 26.18], [0.6, 5.34, 26.18], [2.77, 10.56, 6.5], [3.74, 7.38, 6.5], [4.0, 11.93, 7.77], [2.51, 8.74, 7.77], [0.45, 9.69, 7.73], [1.73, 6.5, 7.73], [3.79, 7.42, 9.09], [2.72, 10.61, 9.09], [0.52, 11.7, 9.92], [1.65, 8.51, 9.92], [0.27, 7.21, 11.21], [1.89, 10.39, 11.21], [3.97, 9.42, 11.22], [2.54, 12.6, 11.22], [1.66, 8.5, 12.5], [0.51, 11.68, 12.5], [2.68, 10.61, 13.36], [3.83, 7.43, 13.36], [4.07, 11.91, 14.64], [2.44, 8.72, 14.64], [0.37, 9.69, 14.64], [1.8, 6.5, 14.64], [3.83, 7.43, 15.92], [2.68, 10.61, 15.92], [0.51, 11.68, 16.78], [1.66, 8.5, 16.78], [0.27, 7.2, 18.06], [1.9, 10.39, 18.06], [3.97, 9.42, 18.06], [2.54, 12.61, 18.06], [1.66, 8.5, 19.34], [0.51, 11.68, 19.34], [2.68, 10.61, 20.2], [3.83, 7.43, 20.2], [4.07, 11.9, 21.46], [2.44, 8.71, 21.46], [0.37, 9.68, 21.49], [1.8, 6.5, 21.49], [3.82, 7.41, 22.79], [2.68, 10.59, 22.79], [0.54, 11.68, 23.63], [1.62, 8.5, 23.63], [0.33, 7.17, 24.91], [1.82, 10.37, 24.91], [3.88, 9.43, 25.0], [2.62, 12.59, 24.98], [1.54, 8.54, 26.22], [0.61, 11.77, 26.22], [2.06, 6.16, 49.5], [0.19, 8.28, 49.25], [2.35, 6.16, 46.8], [4.2, 8.28, 46.55], [0.33, 6.24, 43.59], [2.51, 8.37, 43.37], [0.34, 6.24, 40.89], [2.51, 8.36, 40.67], [2.5, 6.24, 37.74], [0.34, 8.37, 37.52], [2.51, 6.24, 35.04], [0.34, 8.36, 34.82], [4.17, 6.19, 31.87], [2.32, 8.32, 31.73], [0.16, 6.22, 29.18], [2.06, 8.33, 29.01], [2.06, 10.41, 49.5], [0.19, 12.52, 49.25], [2.35, 10.41, 46.8], [4.2, 12.53, 46.55], [0.33, 10.49, 43.59], [2.51, 12.61, 43.37], [0.34, 10.49, 40.89], [2.51, 12.61, 40.67], [2.5, 10.49, 37.74], [0.34, 12.61, 37.52], [2.51, 10.49, 35.04], [0.34, 12.61, 34.82], [4.17, 10.45, 31.87], [2.32, 12.57, 31.59], [0.17, 10.43, 29.18], [2.0, 12.56, 28.88], [2.06, 1.91, 49.5], [0.19, 4.03, 49.25], [2.35, 1.92, 46.8], [4.2, 4.04, 46.55], [0.33, 1.99, 43.59], [2.51, 4.12, 43.37], [0.34, 2.0, 40.89], [2.51, 4.12, 40.67], [2.5, 1.99, 37.74], [0.34, 4.12, 37.52], [2.51, 2.0, 35.04], [0.34, 4.12, 34.82], [4.16, 1.94, 31.82], [2.32, 4.07, 31.56], [0.15, 1.95, 29.12], [1.97, 4.09, 28.88]], "relaxed_positions_A": [[2.77, 4.19, 6.5], [3.74, 1.01, 6.5], [4.0, 5.56, 7.77], [2.51, 2.38, 7.77], [0.45, 3.32, 7.73], [1.73, 0.13, 7.73], [3.79, 1.05, 9.09], [2.72, 4.24, 9.09], [0.52, 5.33, 9.92], [1.65, 2.14, 9.92], [0.27, 0.84, 11.21], [1.89, 4.02, 11.21], [3.97, 3.05, 11.22], [2.54, 6.23, 11.22], [1.66, 2.13, 12.5], [0.51, 5.31, 12.5], [2.68, 4.24, 13.36], [3.83, 1.06, 13.36], [4.07, 5.54, 14.64], [2.44, 2.35, 14.64], [0.37, 3.32, 14.64], [1.8, 0.13, 14.64], [3.83, 1.06, 15.92], [2.68, 4.24, 15.92], [0.51, 5.31, 16.78], [1.66, 2.13, 16.78], [0.27, 0.83, 18.06], [1.9, 4.02, 18.06], [3.97, 3.05, 18.06], [2.54, 6.24, 18.06], [1.66, 2.13, 19.34], [0.51, 5.31, 19.34], [2.68, 4.24, 20.2], [3.83, 1.06, 20.2], [4.06, 5.54, 21.48], [2.45, 2.35, 21.48], [0.37, 3.32, 21.47], [1.79, 0.14, 21.47], [3.81, 1.05, 22.77], [2.7, 4.23, 22.78], [0.56, 5.31, 23.59], [1.61, 2.13, 23.59], [0.33, 0.81, 24.91], [1.84, 3.98, 24.92], [3.91, 3.04, 24.95], [2.6, 6.24, 24.97], [1.61, 2.14, 26.14], [0.56, 5.33, 26.13], [2.77, 10.56, 6.5], [3.74, 7.38, 6.5], [4.0, 11.93, 7.77], [2.51, 8.74, 7.77], [0.45, 9.69, 7.73], [1.73, 6.5, 7.73], [3.79, 7.42, 9.09], [2.72, 10.61, 9.09], [0.52, 11.7, 9.92], [1.65, 8.51, 9.92], [0.27, 7.21, 11.21], [1.89, 10.39, 11.21], [3.97, 9.42, 11.22], [2.54, 12.6, 11.22], [1.66, 8.5, 12.5], [0.51, 11.68, 12.5], [2.68, 10.61, 13.36], [3.83, 7.43, 13.36], [4.07, 11.91, 14.64], [2.44, 8.72, 14.64], [0.37, 9.69, 14.64], [1.8, 6.5, 14.64], [3.83, 7.43, 15.92], [2.68, 10.61, 15.92], [0.51, 11.68, 16.78], [1.66, 8.5, 16.78], [0.27, 7.2, 18.06], [1.9, 10.39, 18.06], [3.97, 9.42, 18.06], [2.54, 12.61, 18.06], [1.66, 8.5, 19.34], [0.51, 11.68, 19.34], [2.68, 10.61, 20.2], [3.83, 7.43, 20.2], [4.05, 11.91, 21.47], [2.45, 8.72, 21.48], [0.37, 9.69, 21.47], [1.79, 6.51, 21.47], [3.8, 7.41, 22.78], [2.68, 10.6, 22.77], [0.54, 11.69, 23.59], [1.6, 8.5, 23.59], [0.32, 7.16, 24.9], [1.81, 10.36, 24.9], [3.87, 9.42, 24.95], [2.6, 12.59, 24.93], [1.53, 8.54, 26.16], [0.58, 11.74, 26.15], [2.01, 6.12, 49.48], [0.15, 8.24, 49.23], [2.3, 6.12, 46.78], [4.15, 8.24, 46.54], [0.29, 6.2, 43.57], [2.46, 8.33, 43.35], [0.29, 6.2, 40.88], [2.46, 8.32, 40.66], [2.46, 6.2, 37.72], [0.29, 8.33, 37.5], [2.46, 6.2, 35.03], [0.29, 8.32, 34.81], [4.26, 6.19, 31.89], [2.39, 8.32, 31.73], [0.24, 6.21, 29.2], [2.16, 8.32, 29.04], [2.01, 10.36, 49.48], [0.15, 12.48, 49.23], [2.3, 10.37, 46.78], [4.15, 12.49, 46.54], [0.29, 10.45, 43.57], [2.46, 12.57, 43.35], [0.29, 10.45, 40.88], [2.46, 12.57, 40.66], [2.46, 10.45, 37.72], [0.29, 12.57, 37.5], [2.46, 10.45, 35.03], [0.29, 12.57, 34.81], [4.27, 10.46, 31.88], [2.39, 12.58, 31.59], [0.25, 10.43, 29.18], [2.11, 12.56, 28.91], [2.01, 1.87, 49.48], [0.15, 3.99, 49.23], [2.3, 1.88, 46.78], [4.15, 4.0, 46.54], [0.29, 1.95, 43.57], [2.46, 4.08, 43.35], [0.29, 1.96, 40.88], [2.46, 4.08, 40.66], [2.46, 1.95, 37.72], [0.29, 4.08, 37.5], [2.46, 1.96, 35.03], [0.29, 4.08, 34.81], [4.26, 1.96, 31.83], [2.39, 4.07, 31.54], [0.24, 1.96, 29.13], [2.08, 4.1, 28.87]], "largest_force_eV_per_A": 0.049}, "run_times": ["structure search with the learned potential PET-MAD and D3 (144 atoms): 213 s on 16 vCPUs (Intel Xeon).", "r²SCAN+rVV10 potentials and edges of a bulk crystal in our DFT code, 2 runs (4 to 16 atoms): 5 to 6 s each on 16 vCPUs (AMD EPYC).", "HSE06 band edges of a bulk crystal in our DFT code, 2 runs (4 to 16 atoms): 9 s each on 16 vCPUs (AMD EPYC, Intel Xeon).", "r²SCAN+rVV10 relaxation of a slab in our DFT code, 3 runs (48 to 144 atoms): 105 to 918 s each on 16 vCPUs (Intel Xeon).", "r²SCAN+rVV10 single point of a slab in our DFT code, 3 runs (48 to 144 atoms): 46 to 272 s each on 16 vCPUs (Intel Xeon)."]}